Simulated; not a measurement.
{"material": "P2₁/m Zn₃Mo₂O₉(001) on P6₃mc CdSe(11-20)", "family": "junctions of semiconductors and insulators", "design": {"substrate": "CdSe", "film": "Zn3Mo2O9", "fit": 1}, "method": "One abrupt interface between two stoichiometric slabs in vacuum, at 0 K, with the film strained to the substrate. Indices are on the axes of each space group's standard setting. Each crystal was relaxed beforehand in r²SCAN+rVV10 in VASP. The learned potential PET-MAD ranked its faces and endings, and with D3 chose the arrangement, and but for magnetic metals and some other magnets set the film's thinning and inner displacements and each slab's far face, which DFT holds as they are. r²SCAN+rVV10 in our DFT code (PAW, 480 eV, dipole correction) relaxed up to 6 Å on each side of the interface, and the same atoms of each slab alone, for up to three pairs of endings. The values are those of the pair with the highest work of separation less the cost of its two cuts, which is the potential's less what the bare slabs gain in DFT. Band edges are those of the unstrained bulk crystals in HSE06, plus any spin–orbit shift from r²SCAN in VASP, lined up by the atoms' potentials in each slab's middle, and followed to the interface along any field there.", "check_against_measurements": {"summary": "The valence offsets were compared with published measurements on 103 pairs, whatever face was measured, and the conduction offsets on 40, many of them derived from measured gaps. They were 0.91 and 0.93 eV off (root mean square). Half of the valence offsets were within 0.38 eV, but 19 missed by over 1 eV, and the worst by 3.9 eV. Sorted afterwards, those with a face that is said to be made neutral by a partly filled plane, or with a warning of a field, did no better than predicting no change, and those with a gap of over 6 eV were about 1.2 eV off. The work and the dipole are unchecked. About a fifth of the library was added after this comparison: most of its magnets, ordered alloys and semimetals, every crystal of over 24 atoms, and those with Pr, Nd or a noble gas.", "properties": {"valence offset": {"bar": "missed, with a mean error in a change of 0.92 eV, against a bar of 0.35 and 1.76 for predicting no change", "least_change_taken_as_resolved": "0.95 eV"}, "conduction offset": {"bar": "missed, with a mean error in a change of 0.70 eV, against a bar of 0.35 and 1.42 for predicting no change", "least_change_taken_as_resolved": "0.95 eV"}}}, "warnings": ["Only those faces of Zn₃Mo₂O₉ that have small cells were tried, so it may have one of lower energy.", "Nothing tests how far the two crystals would react in time, or whether this interface could be grown. Other faces, endings or oxygen contents can give very different values."], "caution": "Some of these results are doubtful; see the notes after them.", "substrate": {"formula": "CdSe", "space_group": "P6_3mc", "lattice_lengths_A": [4.328, 4.328, 7.049], "face": "(11-20)", "cells_in_the_ending": 1, "outer_planes_before_relaxing": "Cd₂Se₂, Cd₂Se₂ at 2.2 Å", "on_the_relaxed_bare_face": "each element's outermost atom lies at a depth of 0.0 Å for Se and 0.7 Å for Cd", "hse06_gap_eV": 1.46, "r2scan_rvv10_gap_without_spin_orbit_coupling_eV": 1.08, "spin_orbit_coupling_included": true, "bare_ionisation_energy_eV": 6.15, "bare_electron_affinity_eV": 4.69}, "film": {"formula": "Zn3Mo2O9", "space_group": "P2_1/m", "lattice_lengths_A": [7.721, 7.091, 8.348], "face": "(001)", "cells_in_the_ending": 1, "outer_planes_before_relaxing": "O₂, Mo₂O at 1.9 Å, Zn₂O₄ at 2.4 Å, O at 2.8 Å (the cut goes through a plane of O₃, and leaves it partly filled, with O₂)", "on_the_relaxed_bare_face": "each element's outermost atom lies at a depth of 0.0 Å for O, 1.6 Å for Mo and 2.0 Å for Zn", "note": "The lattice lengths are the unstrained crystal's, and the bare levels the strained film's.", "hse06_gap_eV": 4.4, "r2scan_rvv10_gap_without_spin_orbit_coupling_eV": 3.17, "spin_orbit_coupling_included": true, "bare_ionisation_energy_eV": 8.85, "bare_electron_affinity_eV": 4.45}, "fit": "1 cell of Zn₃Mo₂O₉(001) on 1 of CdSe(11-20), with [010] along [0001], in 52.8 Å² and 128 atoms; the film is strained by −0.6% and −2.9% in the plane and +1.6% along its normal", "values": {"valence_offset_eV": -1.32, "conduction_offset_eV": 1.63, "work_of_separation_J_per_m2": 0.7, "shortest_distance_across_A": 2.27, "interface_dipole_eV": 1.38, "alignment": "straddling (type I), with the lower conduction edge in CdSe and the higher valence edge in CdSe"}, "standard_errors": {"work_of_separation_J_per_m2": 0.02, "valence_offset_eV": 0.25, "conduction_offset_eV": 0.25, "interface_dipole_eV": 1.03, "shortest_distance_across_A": 0.02}, "definitions": {"valence_offset_eV": "The film's valence edge less the substrate's.", "conduction_offset_eV": "The film's conduction edge less the substrate's.", "work_of_separation_J_per_m2": "The energy to part the interface into two relaxed slabs, with the film still strained.", "shortest_distance_across_A": "The shortest distance between an atom of the substrate and one of the film.", "interface_dipole_eV": "How far joining raises the film's levels against the substrate's, from where a common vacuum level puts them.", "standard_errors": "Rough allowances for tied endings, a field in a slab, charge in r²SCAN's bands or a semimetal's gap on the k-mesh. They aren't statistical, and leave out the method's own error."}, "search": ["the learned potential PET-MAD, with D3's dispersion, relaxed 30 placings of 3 pairs of endings, and has a work of separation of 0.67 J/m² for this one", "CdSe ends, before relaxing and in one cell of its face, in Cd₂Se₂, Cd₂Se₂ at 2.2 Å", "Zn₃Mo₂O₉ ends, before relaxing and in one cell of its face, in O₂, Mo₂O at 1.9 Å, Zn₂O₄ at 2.4 Å, O at 2.8 Å (the cut goes through a plane of O₃, and leaves it partly filled, with O₂)"], "other_endings": ["in the same DFT with Zn₃Mo₂O₉ ending in Zn₂O₂, O at 1.2 Å, Zn₂O₄ at 1.6 Å, Mo₂O at 2.1 Å, which ranks 0.02 J/m² behind: valence offset −1.81 eV, conduction offset +1.13 eV, dipole −0.68 eV and work of separation 0.74 J/m², with a bare ionisation energy of 7.28 eV for Zn₃Mo₂O₉ and O–Cd nearest across (its joined cell's furthest atom, of Zn, moved 0.38 Å)", "in the same DFT with Zn₃Mo₂O₉ ending in O, Zn₂O₄ at 0.4 Å, Mo₂O at 0.9 Å, O₂ at 2.4 Å, which ranks 0.07 J/m² behind: valence offset −1.17 eV, conduction offset +1.78 eV, dipole +0.26 eV and work of separation 0.69 J/m², with a bare ionisation energy of 7.58 eV for Zn₃Mo₂O₉ and O–Cd nearest across (its joined cell's furthest atom, of O, moved 0.43 Å)", "another pair of endings ties with the first, in this ranking or in the potential's alone, so its values could have come first"], "bonding": "shortest distance across 2.27 Å (O–Cd, the film's atom first); contacts within 1.17 times their covalent radii and 0.7 Å of both atoms' shortest: O–Cd 3.8 per nm² at 2.27–2.32 Å, Zn–Se 3.8 per nm² at 2.55–2.68 Å", "structure": {"cell_A": [[7.049, 0.0, 0.0], [0.0, 7.497, 0.0], [0.0, 0.0, 60.48]], "symbols": "Cd Cd Se Se Cd Cd Se Se Cd Cd Se Se Cd Cd Se Se Cd Cd Se Se Cd Cd Se Se Cd Cd Se Se Cd Cd Se Se Cd Cd Se Se Cd Cd Se Se Cd Cd Se Se O O Mo Mo O Zn O O Zn O O O O Zn Zn O O O O Zn O O Zn O Mo Mo O O O O Mo Mo O Zn O O Zn O O O O Zn Zn O O O O Zn O O Zn O Mo Mo O O O O Mo Mo O Zn O O Zn O O O O Zn Zn O O O O Zn O O Zn O Mo Mo O O", "substrate_atoms": 44, "positions_from_the_learned_potential_A": [[6.67, 4.56, 8.32], [3.14, 2.93, 8.32], [4.26, 5.13, 7.62], [0.74, 2.36, 7.62], [7.03, 1.24, 9.87], [3.5, 6.25, 9.86], [4.35, 1.27, 9.96], [0.82, 6.22, 9.96], [7.02, 4.98, 12.14], [3.49, 2.51, 12.14], [4.36, 5.01, 12.07], [0.84, 2.48, 12.07], [7.05, 1.25, 14.26], [3.52, 6.25, 14.26], [4.39, 1.25, 14.26], [0.87, 6.25, 14.26], [7.05, 5.0, 16.42], [3.52, 2.5, 16.42], [4.39, 5.0, 16.42], [0.87, 2.5, 16.42], [7.05, 1.25, 18.59], [3.52, 6.25, 18.59], [4.39, 1.25, 18.59], [0.87, 6.25, 18.59], [7.05, 5.0, 20.75], [3.52, 2.5, 20.75], [4.39, 5.0, 20.75], [0.87, 2.5, 20.75], [7.05, 1.25, 22.92], [3.52, 6.25, 22.92], [4.39, 1.25, 22.92], [0.87, 6.25, 22.92], [6.94, 4.9, 24.95], [3.44, 2.6, 24.96], [4.32, 5.07, 25.18], [0.81, 2.45, 25.15], [7.01, 1.15, 27.39], [3.49, 6.33, 27.49], [4.39, 1.28, 27.05], [0.88, 6.21, 27.02], [6.89, 4.75, 28.92], [3.44, 2.76, 28.96], [4.42, 5.09, 29.68], [0.91, 2.44, 29.55], [4.51, 2.1, 52.76], [0.98, 6.25, 52.86], [4.51, 1.27, 51.29], [0.99, 5.64, 51.29], [4.51, 7.01, 51.59], [4.51, 5.3, 50.83], [6.5, 4.71, 50.98], [2.52, 4.71, 50.98], [0.99, 1.37, 50.14], [6.02, 1.77, 50.41], [3.0, 1.77, 50.41], [0.99, 7.01, 50.14], [4.51, 4.37, 49.14], [2.77, 3.56, 49.16], [6.25, 3.55, 49.17], [0.99, 2.88, 48.96], [4.5, 7.37, 47.89], [6.61, 5.16, 47.54], [2.42, 5.16, 47.53], [4.51, 5.45, 47.5], [5.94, 2.3, 47.35], [3.09, 2.31, 47.35], [0.99, 2.05, 47.21], [0.99, 0.11, 47.1], [4.51, 1.35, 46.93], [0.99, 5.89, 46.78], [4.52, 5.37, 45.57], [0.98, 2.6, 45.4], [4.51, 0.95, 45.21], [0.99, 5.69, 45.03], [4.51, 5.16, 43.82], [0.99, 2.21, 43.68], [4.5, 3.45, 43.5], [4.51, 1.53, 43.34], [6.59, 1.28, 43.23], [2.43, 1.27, 43.23], [0.99, 5.57, 43.09], [5.96, 5.86, 43.05], [3.07, 5.87, 43.06], [0.99, 3.66, 42.71], [4.51, 0.67, 41.59], [2.75, 7.42, 41.53], [6.27, 7.41, 41.53], [0.99, 6.67, 41.48], [4.5, 3.68, 40.36], [6.59, 1.47, 40.01], [2.43, 1.47, 40.01], [4.52, 1.77, 39.97], [5.96, 6.05, 39.84], [3.07, 6.06, 39.84], [0.99, 5.81, 39.73], [0.99, 3.89, 39.56], [4.51, 5.13, 39.39], [0.99, 2.17, 39.24], [4.52, 1.66, 38.03], [0.98, 6.39, 37.86], [4.51, 4.73, 37.67], [0.99, 1.97, 37.5], [4.51, 1.45, 36.28], [0.99, 5.99, 36.14], [4.51, 7.23, 35.97], [4.51, 5.31, 35.8], [6.6, 5.05, 35.69], [2.42, 5.04, 35.7], [0.99, 1.89, 35.53], [5.94, 2.17, 35.52], [3.09, 2.18, 35.52], [0.99, 7.47, 35.22], [4.51, 4.47, 34.02], [2.75, 3.73, 34.01], [6.27, 3.72, 34.01], [0.98, 3.0, 33.92], [4.5, 7.42, 32.79], [6.56, 5.28, 32.37], [2.45, 5.29, 32.5], [4.5, 5.52, 32.34], [5.94, 2.42, 32.29], [3.04, 2.42, 32.25], [0.95, 2.2, 32.1], [0.97, 0.31, 32.45], [4.5, 1.45, 31.91], [1.0, 6.15, 31.9], [4.5, 1.1, 30.21], [1.08, 6.2, 30.17]], "relaxed_positions_A": [[6.67, 4.56, 8.32], [3.14, 2.93, 8.32], [4.26, 5.13, 7.62], [0.74, 2.36, 7.62], [7.03, 1.24, 9.87], [3.5, 6.25, 9.86], [4.35, 1.27, 9.96], [0.82, 6.22, 9.96], [7.02, 4.98, 12.14], [3.49, 2.51, 12.14], [4.36, 5.01, 12.07], [0.84, 2.48, 12.07], [7.05, 1.25, 14.26], [3.52, 6.25, 14.26], [4.39, 1.25, 14.26], [0.87, 6.25, 14.26], [7.05, 5.0, 16.42], [3.52, 2.5, 16.42], [4.39, 5.0, 16.42], [0.87, 2.5, 16.42], [7.05, 1.25, 18.59], [3.52, 6.25, 18.59], [4.39, 1.25, 18.59], [0.87, 6.25, 18.59], [7.05, 5.0, 20.75], [3.52, 2.5, 20.75], [4.39, 5.0, 20.75], [0.87, 2.5, 20.75], [7.05, 1.25, 22.92], [3.52, 6.25, 22.92], [4.39, 1.25, 22.92], [0.87, 6.25, 22.92], [6.94, 4.9, 24.94], [3.44, 2.61, 24.95], [4.32, 5.08, 25.19], [0.81, 2.44, 25.15], [7.02, 1.16, 27.4], [3.5, 6.33, 27.5], [4.4, 1.28, 27.04], [0.89, 6.21, 27.01], [6.89, 4.77, 28.91], [3.44, 2.75, 28.96], [4.42, 5.08, 29.69], [0.91, 2.45, 29.56], [4.51, 2.1, 52.76], [0.99, 6.25, 52.85], [4.51, 1.27, 51.29], [0.99, 5.64, 51.29], [4.51, 7.01, 51.58], [4.52, 5.3, 50.83], [6.5, 4.71, 50.98], [2.53, 4.71, 50.98], [0.99, 1.37, 50.14], [6.02, 1.77, 50.41], [3.0, 1.77, 50.41], [0.99, 7.0, 50.14], [4.52, 4.37, 49.14], [2.77, 3.56, 49.16], [6.25, 3.55, 49.16], [0.99, 2.88, 48.96], [4.51, 7.37, 47.89], [6.61, 5.16, 47.53], [2.42, 5.15, 47.53], [4.52, 5.45, 47.5], [5.94, 2.3, 47.35], [3.09, 2.31, 47.35], [0.99, 2.05, 47.21], [1.0, 0.1, 47.1], [4.51, 1.35, 46.92], [0.99, 5.89, 46.78], [4.52, 5.37, 45.56], [0.99, 2.6, 45.39], [4.51, 0.95, 45.21], [0.99, 5.68, 45.03], [4.51, 5.16, 43.82], [0.99, 2.2, 43.68], [4.51, 3.45, 43.5], [4.52, 1.53, 43.34], [6.6, 1.28, 43.23], [2.43, 1.27, 43.23], [0.99, 5.57, 43.09], [5.96, 5.86, 43.05], [3.07, 5.87, 43.06], [1.0, 3.66, 42.71], [4.52, 0.67, 41.58], [2.75, 7.42, 41.53], [6.27, 7.41, 41.53], [0.99, 6.67, 41.48], [4.51, 3.67, 40.36], [6.6, 1.47, 40.01], [2.43, 1.47, 40.0], [4.52, 1.77, 39.97], [5.96, 6.05, 39.84], [3.07, 6.06, 39.84], [0.99, 5.81, 39.73], [1.0, 3.89, 39.56], [4.51, 5.13, 39.39], [0.99, 2.17, 39.24], [4.52, 1.66, 38.03], [0.99, 6.38, 37.86], [4.51, 4.73, 37.67], [0.99, 1.97, 37.49], [4.51, 1.45, 36.28], [0.99, 5.99, 36.14], [4.51, 7.22, 35.97], [4.51, 5.3, 35.79], [6.61, 5.04, 35.69], [2.42, 5.03, 35.71], [0.99, 1.89, 35.53], [5.94, 2.18, 35.52], [3.09, 2.18, 35.52], [1.0, 7.47, 35.21], [4.52, 4.48, 34.03], [2.75, 3.73, 34.0], [6.27, 3.73, 34.0], [0.98, 3.0, 33.92], [4.51, 7.42, 32.79], [6.56, 5.27, 32.39], [2.44, 5.29, 32.51], [4.5, 5.52, 32.34], [5.94, 2.43, 32.3], [3.05, 2.42, 32.27], [0.96, 2.21, 32.09], [0.97, 0.31, 32.44], [4.5, 1.45, 31.91], [1.0, 6.15, 31.9], [4.5, 1.1, 30.21], [1.08, 6.19, 30.17]], "largest_force_eV_per_A": 0.046}, "notes_on_the_results": {"warnings": ["Zn₃Mo₂O₉'s bare levels, and so the dipole, are those of its partly filled plane, and may be far from a real surface's. So may the line-up, where the crystals hardly bond."]}, "run_times": ["structure search with the learned potential PET-MAD and D3 (128 atoms): 371 s on 16 vCPUs (Intel Xeon).", "r²SCAN+rVV10 potentials and edges of a bulk crystal in our DFT code, 2 runs (4 to 28 atoms): 6 to 9 s each on 16 vCPUs (AMD EPYC).", "HSE06 band edges of a bulk crystal in our DFT code (4 atoms): 26 s on 16 vCPUs (Intel Xeon).", "HSE06 band edges of a bulk crystal in our DFT code (28 atoms): 12 s on 60 vCPUs (AMD EPYC).", "r²SCAN+rVV10 relaxation of a slab in our DFT code, 7 runs (44 to 128 atoms): 21 to 173 s each on 16 vCPUs (AMD EPYC).", "r²SCAN+rVV10 single point of a slab in our DFT code, 7 runs (44 to 128 atoms): 57 to 335 s each on 16 vCPUs (AMD EPYC)."]}